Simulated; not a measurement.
{"material": "amorphous Ge₃₀Si₁₀Sb₉Se₅₁", "family": "chalcogenide glasses", "design": {"Ge": 30, "As": 0, "Sb": 9, "Si": 10, "Ga": 0, "chalcogens": {"Se": 100}}, "nominal_atomic_percent": {"Ge": 30, "Si": 10, "Sb": 9, "Se": 51.0}, "method": "One small cell of this glass, which a learned potential quenched from the melt. r²SCAN-D3 in the DFT code relaxed the atoms without spin, in a cell whose volume the potential had set, and HSE06 was run on the result. A gap lies between a cell's highest filled and lowest empty levels at Γ. The gap without tail states leaves about four orbitals per hundred atoms out of each band. The formation energy is from the elements' crystals, with no correction. The quench is many orders of magnitude faster than any real melt's, and the glass has no hydrogen or pores, so a deposited film may be denser or lighter. This composition may crystallise or unmix when it is really melted. In tests r²SCAN-D3 lowered the potential's resting cells by 20 to 75 meV/atom, so the potential's structures are approximate.", "check_against_measurements": "None of these values has been checked against measurements.", "atoms_in_the_cell": {"Ge": 24, "Sb": 8, "Se": 41, "Si": 8}, "shows_crystalline_order": false, "formation_energy_ev_per_atom": -0.153, "r2scan_gap_ev": 0.576, "r2scan_gap_without_tail_states_ev": 1.425, "hse06_gap_ev": 0.903, "hse06_gap_without_tail_states_ev": 1.815, "relaxation": {"converged": true, "steps": 12, "energy_change_ev": -1.828, "largest_force_left_ev_per_angstrom": 0.052}, "structure_from_the_learned_potential": {"cubic_cell_side_angstrom": 13.268, "positions_angstrom": {"Ge": [[7.868, 8.07, 0.788], [2.879, 8.866, 8.583], [7.254, 5.485, 1.902], [13.199, 2.402, 0.554], [13.22, 0.599, 3.594], [5.629, 2.133, 1.142], [9.848, 2.084, 8.271], [2.446, 5.444, 12.912], [0.129, 4.156, 2.35], [10.0, 10.867, 13.142], [1.547, 12.677, 0.388], [1.177, 7.755, 10.042], [11.716, 12.669, 7.79], [8.928, 4.238, 5.308], [5.468, 3.595, 4.792], [1.275, 2.092, 10.767], [7.507, 0.594, 3.936], [1.78, 3.912, 4.177], [2.344, 7.132, 5.425], [2.262, 1.691, 5.258], [1.568, 10.323, 7.105], [2.274, 7.677, 2.027], [7.146, 2.982, 3.064], [0.965, 12.697, 8.069]], "Sb": [[6.39, 7.036, 5.571], [4.436, 13.074, 10.843], [9.192, 9.911, 5.384], [3.844, 5.511, 3.658], [8.056, 12.544, 6.26], [7.187, 1.297, 8.253], [8.287, 8.128, 7.503], [7.343, 12.771, 10.513]], "Se": [[8.505, 6.388, 4.032], [12.459, 0.145, 1.134], [11.072, 10.32, 7.654], [12.343, 2.807, 11.677], [6.634, 4.612, 6.698], [2.243, 1.887, 13.22], [0.931, 9.813, 1.742], [10.454, 8.477, 0.808], [7.202, 9.553, 3.571], [12.702, 11.634, 4.565], [12.737, 7.3, 8.388], [11.319, 4.712, 3.445], [10.035, 9.954, 10.856], [0.122, 8.88, 11.882], [10.873, 6.228, 10.967], [1.737, 5.504, 10.543], [7.391, 1.407, 12.616], [5.666, 12.718, 2.79], [2.9, 10.095, 5.039], [4.622, 1.595, 5.782], [0.702, 4.994, 6.125], [3.477, 7.645, 13.206], [10.6, 0.256, 9.713], [7.39, 7.429, 11.75], [1.167, 1.751, 7.408], [10.355, 0.63, 6.122], [7.402, 10.616, 0.125], [2.315, 13.018, 2.907], [9.237, 12.76, 2.634], [10.374, 5.567, 6.885], [3.8, 7.004, 7.405], [6.952, 10.166, 8.718], [4.807, 2.599, 9.945], [4.333, 10.435, 11.419], [5.398, 4.318, 13.081], [8.077, 4.215, 10.283], [9.248, 4.819, 0.641], [1.041, 12.836, 10.487], [4.266, 12.393, 8.3], [0.361, 6.193, 1.062], [12.214, 8.136, 4.79]], "Si": [[11.17, 8.3, 11.862], [12.817, 9.008, 6.867], [4.712, 10.294, 9.191], [1.384, 11.004, 3.595], [8.827, 5.707, 11.865], [7.447, 11.408, 2.279], [6.42, 3.123, 11.43], [11.987, 5.875, 5.296]]}}, "structure_relaxed_by_dft": {"cubic_cell_side_angstrom": 13.268, "positions_angstrom": {"Ge": [[8.178, 8.275, 0.702], [2.83, 8.873, 8.454], [7.327, 6.144, 1.903], [13.238, 2.43, 0.412], [13.234, 0.564, 3.607], [5.945, 2.458, 1.176], [9.922, 2.066, 8.559], [2.555, 5.389, 12.929], [0.196, 4.101, 2.294], [9.83, 11.17, 12.937], [1.145, 12.561, 0.287], [1.233, 7.691, 9.919], [11.552, 12.422, 7.88], [8.656, 4.546, 5.121], [5.431, 3.445, 4.858], [1.364, 1.93, 10.643], [7.646, 0.529, 4.022], [1.819, 3.548, 4.137], [2.318, 6.827, 5.363], [2.14, 1.24, 5.283], [1.412, 10.286, 6.958], [2.315, 7.645, 2.162], [7.447, 2.967, 3.411], [0.745, 12.578, 8.058]], "Sb": [[6.116, 7.163, 5.634], [4.304, 13.212, 10.912], [9.067, 9.927, 5.316], [3.846, 5.159, 3.624], [8.138, 12.51, 6.37], [7.138, 1.397, 8.457], [7.969, 8.309, 7.519], [7.168, 12.841, 10.642]], "Se": [[8.503, 6.736, 4.12], [12.189, 0.367, 1.124], [10.949, 10.065, 7.615], [12.432, 2.91, 11.576], [6.658, 4.758, 6.66], [2.209, 1.699, 13.165], [0.956, 9.698, 1.685], [10.673, 8.926, 0.759], [6.803, 9.774, 3.855], [12.632, 11.565, 4.451], [12.849, 7.107, 8.213], [11.413, 4.189, 3.572], [9.96, 10.009, 10.797], [0.26, 9.149, 11.554], [11.239, 6.341, 11.229], [1.867, 5.542, 10.534], [7.553, 1.474, 12.621], [5.736, 12.97, 2.719], [2.866, 10.285, 5.067], [4.52, 1.557, 5.928], [0.81, 4.742, 6.077], [3.576, 7.563, 0.088], [10.447, 13.222, 9.808], [7.626, 7.512, 11.756], [0.874, 1.609, 7.372], [10.418, 0.6, 6.229], [7.226, 10.521, 0.229], [2.199, 12.904, 2.597], [9.249, 12.514, 2.676], [10.355, 5.064, 6.813], [3.787, 6.896, 7.449], [6.491, 10.369, 8.229], [5.341, 2.896, 9.776], [4.152, 10.596, 11.507], [5.716, 4.483, 13.068], [8.606, 4.269, 10.435], [9.418, 5.236, 0.886], [0.842, 12.675, 10.437], [4.053, 12.487, 8.411], [0.417, 6.168, 1.124], [12.196, 7.775, 4.718]], "Si": [[11.328, 8.526, 11.799], [12.736, 8.83, 6.735], [4.437, 10.395, 9.292], [1.327, 10.957, 3.501], [9.142, 5.855, 11.998], [7.307, 11.38, 2.354], [6.784, 3.322, 11.436], [12.033, 5.516, 5.313]]}}, "run_times": ["a learned potential's quench at 0.5 K/ps in LAMMPS, 4 melts to a run, 4 runs (400 atoms): 6,892 to 6,969 s each on 4 vCPUs (AMD EPYC).", "a learned potential's quench of 6 small cells in LAMMPS (81 atoms): 243 s on 4 vCPUs (AMD EPYC).", "r²SCAN-D3 relaxation, 6 runs (78 to 81 atoms): 151 to 365 s each on 16 vCPUs (AMD EPYC, Intel Xeon).", "r²SCAN-D3 single point, 6 runs (78 to 81 atoms): 13 to 43 s each on 16 vCPUs (AMD EPYC, Intel Xeon).", "HSE06 single point, 6 runs (78 to 81 atoms): 38 to 47 s each on 16 vCPUs (AMD EPYC, Intel Xeon)."]}